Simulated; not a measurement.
{"series": "The size of an interstitial N in crystals with a gap, at the charge -3", "what_changes": "the host", "about": "These values are gathered from the members' own records, and the series may have further members that aren't given here. A pair of members is compared in the methods that have both. The methods disagree on it if two put it in opposite orders, each by more than any stated margin, and it's otherwise too close to tell if one is within that margin. Signs are counted likewise. A percentage is null where the mean size is within the margin. Agreement between methods doesn't show that they're right.", "quantities": [{"quantity": "the relaxation volume with the Fermi level tied to the valence band's edge, in Å³", "methods_and_checks": ["Plane-wave PAW DFT, from supercells' stresses, with each method on its own lattice. Against measurements, and as a share of their mean size, HSE06 missed the volumes of 12 dopants in Si, Ge, GaAs and diamond by 20% on average, the pressure shifts of 16 levels in Si, Ge, GaAs and InP by 19%, and the traceless dipoles of 6 defects in Si and diamond by 26%, with every clear sign right. Most of those levels' shifts are largely the band's own. No other host was checked, and so no oxide or nitride."], "members": [{"member": "polar Hf0.5Zr0.5O2 with its cations ordered", "note": "The search met a lower arrangement of the same atoms, as another defect or with the host rebuilt, so this one is only metastable.", "HSE06": 12.3, "DD-r²SCAN": 11.9, "r²SCAN": 12.0}, {"member": "α-Al2O3", "note": "The search met a lower arrangement of the same atoms, as another defect or with the host rebuilt, so this one is only metastable. The search had doubts of its own about this state, such as a rearranged host or a poor fit to a point charge.", "HSE06": 18.2, "DD-r²SCAN": 17.8, "r²SCAN": 18.4}], "agreement": {"margin": 0.7, "all methods": {"on_each_member's_sign": {"agree": 2, "disagree": 0}, "on_each_pair's_order": {"agree": 1, "disagree": 0}}, "DD-r²SCAN against HSE06": {"on_each_member's_sign": {"agree": 2, "disagree": 0}, "on_each_pair's_order": {"agree": 1, "disagree": 0}, "mean_difference": -0.4, "mean_absolute_difference_as_percent_of_the_mean_size": 2.6, "mean_absolute_difference_in_changes_between_members_as_percent_of_their_mean_size": 0.0}, "r²SCAN against HSE06": {"on_each_member's_sign": {"agree": 2, "disagree": 0}, "on_each_pair's_order": {"agree": 1, "disagree": 0}, "mean_difference": -0.05, "mean_absolute_difference_as_percent_of_the_mean_size": 1.6, "mean_absolute_difference_in_changes_between_members_as_percent_of_their_mean_size": 8.5}}}]}